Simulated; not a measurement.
{"series": "Adsorption of the compounds MF6 on a free monolayer of MoS₂", "what_changes": "the central atom M", "about": "These values are gathered from the members' own records, and the series may have further members that aren't given here. A pair of members is compared in the methods that have both. The methods disagree on it if two put it in opposite orders, each by more than any stated margin, and it's otherwise too close to tell if one is within that margin. Signs are counted likewise. A percentage is null where the mean size is within the margin. Agreement between methods doesn't show that they're right.", "quantities": [{"quantity": "adsorption energy, in eV", "methods_and_checks": ["Plane-wave PAW DFT, with one adsorbate in a periodic slab's cell. A learned potential proposed the poses, r²SCAN+rVV10 relaxed the best, and the other functionals took its lowest structure, which they relaxed again on metals and left as it was elsewhere, so another form may be lower in them. Each value is for the lowest structure found in which the adsorbate stays whole, counted from the clean slab and the free adsorbate, and is negative for binding. A member that reacted in every start, or in effect in its lowest structure, is missing. Reactions weren't searched for and no barrier was calculated, so a member with no remark on a lower product may be only metastable too. Members can also differ in their cell, as each one's coverage shows, and unlike surfaces in their slab's thickness and in how fully they're ended."], "members": [{"member": "SF6", "note": "0.7 per nm²; no bond to the surface; its class is unchecked against measurements", "r²SCAN+rVV10": -0.22, "rev-vdW-DF2": -0.18, "RPBE-D3": -0.2, "HSE06-D3": -0.26, "ωB97M-V": -0.25}, {"member": "MoF6", "note": "0.7 per nm²; no bond to the surface; its class is unchecked against measurements; its own record has a doubt", "r²SCAN+rVV10": -0.32, "rev-vdW-DF2": -0.28, "RPBE-D3": -0.35, "HSE06-D3": -0.43}, {"member": "WF6", "note": "0.7 per nm²; no bond to the surface; its class is unchecked against measurements", "r²SCAN+rVV10": -0.29, "rev-vdW-DF2": -0.23, "RPBE-D3": -0.31, "HSE06-D3": -0.44, "ωB97M-V": -0.31}], "agreement": {"margin": 0.05, "all methods": {"on_each_member's_sign": {"agree": 3, "disagree": 0}, "on_each_pair's_order": {"agree": 1, "disagree": 0, "too_close_to_tell": 2}}, "rev-vdW-DF2 against r²SCAN+rVV10": {"on_each_member's_sign": {"agree": 3, "disagree": 0}, "on_each_pair's_order": {"agree": 1, "disagree": 0, "too_close_to_tell": 2}, "mean_difference": 0.0467, "mean_absolute_difference_as_percent_of_the_mean_size": 16.9, "mean_absolute_difference_in_changes_between_members_as_percent_of_their_mean_size": 20.0}, "RPBE-D3 against r²SCAN+rVV10": {"on_each_member's_sign": {"agree": 3, "disagree": 0}, "on_each_pair's_order": {"agree": 2, "disagree": 0, "too_close_to_tell": 1}, "mean_difference": -0.01, "mean_absolute_difference_as_percent_of_the_mean_size": 8.4, "mean_absolute_difference_in_changes_between_members_as_percent_of_their_mean_size": 50.0}, "HSE06-D3 against r²SCAN+rVV10": {"on_each_member's_sign": {"agree": 3, "disagree": 0}, "on_each_pair's_order": {"agree": 2, "disagree": 0, "too_close_to_tell": 1}, "mean_difference": -0.1, "mean_absolute_difference_as_percent_of_the_mean_size": 36.1, "mean_absolute_difference_in_changes_between_members_as_percent_of_their_mean_size": 110.0}, "ωB97M-V against r²SCAN+rVV10": {"on_each_member's_sign": {"agree": 2, "disagree": 0}, "on_each_pair's_order": {"agree": 1, "disagree": 0}, "mean_difference": -0.025, "mean_absolute_difference_as_percent_of_the_mean_size": 9.8, "mean_absolute_difference_in_changes_between_members_as_percent_of_their_mean_size": 14.3}}}]}